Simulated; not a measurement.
{"series": "Thermal ALD on Al₃Ta(110) from TaF5", "what_changes": "the co-reactant", "about": "These values are gathered from the members' own records, and the series may have further members that aren't given here. A pair of members is compared in the methods that have both. The methods disagree on it if two put it in opposite orders, each by more than any stated margin, and it's otherwise too close to tell if one is within that margin. Signs are counted likewise. A percentage is null where the mean size is within the margin. Agreement between methods doesn't show that they're right.", "quantities": [{"quantity": "the lowest temperature at which the film grows, limited or not, in K", "methods_and_checks": ["Our own mean-field simulations of thermal ALD on one face of the film, every 25 °C from 50 to 650 °C, with rate constants from plane-wave DFT: rev-vdW-DF2's structures and vibrations, and each functional's single points. The model has only the film's own surface and buries free carbon only where a quantity says so, so it can miss the decomposition that ends a real window. It assumes that by-products never return, so that an uphill cycle can run, that a dose of Si or B limits itself, and that just one layer of a compound film can react in a cycle, and mixes freely. It also assumes that H and a co-reactant's own species don't crowd the precursor's, though in DFT's layers they do. Many windows rest on that, so a note gives rev-vdW-DF2's value with shared crowding where it differs. Each cycle has its own list of steps, whose choice can change a carbon-bearing precursor's growth hundreds of times, and decide whether there is any. A full layer can jam, since a step's products need their whole size in it, which can give a false lack of growth. Growth can be very sensitive to those sizes: making one residue 7% smaller cut one cycle's a hundredfold, and giving fragments that differ only in H their own sizes, in place of one, moved some onsets by over 200 K, in several functionals alike. Growth counts as the film's where it's near its composition, the precursor doesn't go on depositing with its residues, and no one foreign solid stays favoured, with over one atom a nm² of its foreign elements on the face, through all the doses (in unlimited growth, the precursor's) of the last cycle, or of most of the last ones where they swing. One usually is after some dose, so a real film may be impure. Growth doesn't count as self-limited where a longer dose of the precursor, or of a co-reactant with Al or Zn, was found to raise the deposit steeply, to several layers. All four functionals put every checked deposition from a halide, a carbonyl or RuO4 too far uphill, by about half of its enthalpy's mean size, so a lack of growth, or etching, may be false even where they agree. This model missed our pass mark against published processes (70% of each outcome right, and temperatures within 50 K, better than guessing their median and 75% in order). So did an earlier version, whose cases guided its changes. It ran at its own doses, on flat faces, and is fitted to no case, but wasn't built blind to any. Growth counted, self-limited or not, at any temperature that the paper tried, unless one foreign solid stayed favoured. The figures are rev-vdW-DF2's. Its new cases are too few for a pass. Of 6 processes that grew the metal, it grew it in 3, but all of those are just old cases with one more dose. In 6 that grew an oxide or a nitride, it grew no metal, but nothing else either. For 7 precursors, its temperatures of decomposition were a mean 219 K from the published ones (42% of the absolute temperature; +162 K with its sign), or 120 K (23%; +40 K) if their carbon can become graphite, against 85 K for guessing their median. Many of the published ones are only upper bounds, and one is disputed. On the old cases, which are no test of the changes, it grew the metal in 19 of the 24 that did (RPBE in 4, and rev-vdW-DF2 in 2 if every adsorbate crowds every other), and wrongly in 3 of the 11 that didn't. It was off by 78 K (16%; +58 K) in 18 lowest reported temperatures of growth, against 47 K for guessing, and by 267 K (50%; +255 K) in 8 of decomposition, or 126 K (24%; +37 K) with graphite, against 86 K. Temperatures outside 50 to 650 °C count as those ends, and without graphite 9 of the 15 precursors didn't decompose below 650 °C. Most of the processes that grew the metal burn the ligands of Ru, Rh or Ir, and none confirms the model's growth from a chloride, or of a silicide or an aluminide. The model also missed our pass mark on published processes for Co, Cu, Ni, Pt, W and four nitrides, with no silicide or aluminide among them. They were listed beforehand, but the model was then changed after runs on closely related cycles, and a few weren't calculated. In rev-vdW-DF2 it grew the metal in 13 of 15 that did (7 if every adsorbate crowds every other, and 4 in RPBE), though two of those were only a Cu precursor's own decomposition. The count stayed at 13 until more of nitrogen's steps were added, which made it 14, but that came after these results had been seen, so the gain is no test. It grew the metal in just 2 of 12 more that had been set aside as poorer tests. It grew a conducting nitride in 2 of 10 that did, and only from 450 °C. Of 28 that gave an oxide, another nitride or nothing, it wrongly grew the conductor in 11 (4 with that crowding), and nothing in 14. With O₂ or O₃ as the only co-reactant, all 12 processes of Co, Cu, Ni and W really gave oxides, but it gave the metal in 7. It was off by a mean 122 K (23% of the absolute temperature; +89 K with its sign) in 11 lowest reported temperatures of growth, most of all on the nitrides, against 79 K for guessing their median. In 11 temperatures of decomposition, many only bounds and none on Cu or Ni, it was off by 264 K (51%; +264 K), or 135 K (26%; +84 K) with graphite, against 66 K. Those figures count as 650 °C the 2 that didn't grow below that, and the 7 that didn't decompose (1 with graphite)."], "members": [{"member": "Al(C2H5)3", "note": "None up to 923 K in optB88-vdW. AlF or AlF3 or TaF4 leaves as fast as its vapour pressure in the model allows at 275 to 475 °C in rev-vdW-DF2; 300 and 425 to 625 °C in r²SCAN+rVV10; 250 to 375 and 425 to 525 °C in optB88-vdW. That rate is an upper bound, and the pressure can be several powers of ten off, so any etching, onset or end of growth there is unsure. At 275 to 300 °C in rev-vdW-DF2; 275 to 300 °C in optB88-vdW the cycles don't settle, but swing, and their mean is given. Such swings need the model's uniform layer, and may not be real. Whether the film grows up to 400 °C in rev-vdW-DF2 is reversed if a metal atom can join or leave the film with one halogen, as at a kink. In rev-vdW-DF2 at 350 to 400 °C a dose converts or removes nearly all of the main solid in the one layer within reach, so with a deeper reach it might go on.", "rev-vdW-DF2": 473.0, "r²SCAN+rVV10": 498.0, "RPBE": 873.0}, {"member": "Al(CH3)2Cl and then H2", "note": "None up to 923 K in rev-vdW-DF2 and optB88-vdW. AlF or AlF3 or TaF4 leaves as fast as its vapour pressure in the model allows at 375 to 450 °C in rev-vdW-DF2; 300 to 325 and 425 to 625 °C in r²SCAN+rVV10; 425 to 525 °C in optB88-vdW. That rate is an upper bound, and the pressure can be several powers of ten off, so any etching, onset or end of growth there is unsure. In rev-vdW-DF2 at 300 to 400 °C a dose converts or removes nearly all of the main solid in the one layer within reach, so with a deeper reach it might go on. Near or below the simulated amounts of Cl*, DFT's layers rebuild the face or react, so their saturation is unsure, and a real face may go on reacting.", "r²SCAN+rVV10": 598.0, "RPBE": 598.0}, {"member": "Al(CH3)3", "note": "AlF or AlF3 or TaF4 leaves as fast as its vapour pressure in the model allows at 325 to 475 °C in rev-vdW-DF2; 300 and 425 to 625 °C in r²SCAN+rVV10; 325 to 350 and 425 to 525 °C in optB88-vdW. That rate is an upper bound, and the pressure can be several powers of ten off, so any etching, onset or end of growth there is unsure. At 375 to 400 °C in r²SCAN+rVV10 the cycles don't settle, but swing, and their mean is given. Such swings need the model's uniform layer, and may not be real. In rev-vdW-DF2 at 275 to 300 and 375 to 400 °C a dose converts or removes nearly all of the main solid in the one layer within reach, so with a deeper reach it might go on.", "rev-vdW-DF2": 598.0, "r²SCAN+rVV10": 573.0, "optB88-vdW": 648.0, "RPBE": 873.0}, {"member": "Al(CH3)3 and then H2", "note": "None up to 923 K in optB88-vdW. AlF or AlF3 or TaF4 leaves as fast as its vapour pressure in the model allows at 375 to 450 °C in rev-vdW-DF2; 300 and 425 to 625 °C in r²SCAN+rVV10; 425 to 525 °C in optB88-vdW. That rate is an upper bound, and the pressure can be several powers of ten off, so any etching, onset or end of growth there is unsure. In rev-vdW-DF2 at 300 to 400 °C a dose converts or removes nearly all of the main solid in the one layer within reach, so with a deeper reach it might go on.", "rev-vdW-DF2": 898.0, "r²SCAN+rVV10": 598.0, "RPBE": 873.0}, {"member": "Al(CH3CH(CH2)CH3)3", "note": "None up to 923 K in rev-vdW-DF2, r²SCAN+rVV10, optB88-vdW and RPBE. The cycles already deposit from 448 K in r²SCAN+rVV10 (solid AlF3), and only the favouring of that solid keeps this from counting. How much of it would form wasn't calculated. AlF or AlF3 leaves as fast as its vapour pressure in the model allows at 275 to 475 °C in rev-vdW-DF2; 425 to 625 °C in r²SCAN+rVV10; 275 to 375 and 425 to 525 °C in optB88-vdW. That rate is an upper bound, and the pressure can be several powers of ten off, so any etching, onset or end of growth there is unsure. At 300 °C in rev-vdW-DF2; 250 to 300 °C in optB88-vdW the cycles don't settle, but swing, and their mean is given. Such swings need the model's uniform layer, and may not be real. In rev-vdW-DF2 at 300 and 350 to 400 °C a dose converts or removes nearly all of the main solid in the one layer within reach, so with a deeper reach it might go on."}, {"member": "Al(N(CH3)2)3 and then H2", "note": "None up to 923 K in rev-vdW-DF2, r²SCAN+rVV10 and optB88-vdW. In r²SCAN+rVV10 and optB88-vdW it may lie at a temperature above 673 K whose equations couldn't be integrated. With shared crowding, 748 K. The cycles already deposit from 573 K in rev-vdW-DF2 (solid AlN) and 598 K in optB88-vdW (solid AlN), and only the favouring of that solid keeps this from counting. How much of it would form wasn't calculated. No calculated solid limits how fast AlHF2 can leave, so that volatility is assumed. AlF or AlF3 or TaF4 leaves as fast as its vapour pressure in the model allows at 300 to 450 °C in rev-vdW-DF2; 325 and 425 to 525 °C in r²SCAN+rVV10; 275 to 375 and 425 to 525 °C in optB88-vdW. That rate is an upper bound, and the pressure can be several powers of ten off, so any etching, onset or end of growth there is unsure. At 300 °C in rev-vdW-DF2; 300 and 350 to 400 °C in r²SCAN+rVV10 the cycles don't settle, but swing, and their mean is given. Such swings need the model's uniform layer, and may not be real. Whether the film grows up to 400 °C in rev-vdW-DF2 is reversed if a metal atom can join or leave the film with one halogen, as at a kink. In rev-vdW-DF2 at 275 and 375 to 400 °C a dose converts or removes nearly all of the main solid in the one layer within reach, so with a deeper reach it might go on. Near or below the simulated amounts of N*, DFT's layers rebuild the face or react, so their saturation is unsure, and a real face may go on reacting.", "RPBE": 898.0}, {"member": "AlCl3 and then H2", "note": "None up to 923 K in rev-vdW-DF2, r²SCAN+rVV10, optB88-vdW and RPBE. AlCl2F or AlF or AlF3 leaves as fast as its vapour pressure in the model allows at 125 and 375 °C in rev-vdW-DF2; 200, 425 to 450 and 500 °C in r²SCAN+rVV10; 150 and 425 °C in optB88-vdW. That rate is an upper bound, and the pressure can be several powers of ten off, so any etching, onset or end of growth there is unsure. Near or below the simulated amounts of Cl* and F*, DFT's layers rebuild the face or react, so their saturation is unsure, and a real face may go on reacting."}, {"member": "AlH(CH3)2", "note": "With shared crowding, 523 K. AlF or AlF3 or TaF4 leaves as fast as its vapour pressure in the model allows at 275 to 475 °C in rev-vdW-DF2; 300 and 425 to 625 °C in r²SCAN+rVV10; 275 to 375 and 425 to 525 °C in optB88-vdW; 175 to 200 °C in RPBE. That rate is an upper bound, and the pressure can be several powers of ten off, so any etching, onset or end of growth there is unsure. In rev-vdW-DF2 at 200, 250 and 350 to 400 °C a dose converts or removes nearly all of the main solid in the one layer within reach, so with a deeper reach it might go on.", "rev-vdW-DF2": 498.0, "r²SCAN+rVV10": 523.0, "optB88-vdW": 498.0, "RPBE": 473.0}, {"member": "AlH3(N(CH3)3)", "note": "None up to 923 K in rev-vdW-DF2, r²SCAN+rVV10 and optB88-vdW. With shared crowding, 448 K. The cycles already deposit from 373 K in optB88-vdW (solid AlF3), and only the favouring of that solid keeps this from counting. How much of it would form wasn't calculated. No calculated solid limits how fast AlHF2 can leave, so that volatility is assumed. AlF or AlF3 or TaF4 leaves as fast as its vapour pressure in the model allows at 275 to 475 °C in rev-vdW-DF2; 300 and 425 to 625 °C in r²SCAN+rVV10; 275 to 375 and 425 to 525 °C in optB88-vdW; 175 to 225 °C in RPBE. That rate is an upper bound, and the pressure can be several powers of ten off, so any etching, onset or end of growth there is unsure. At 275 °C in optB88-vdW the cycles don't settle, but swing, and their mean is given. Such swings need the model's uniform layer, and may not be real. In rev-vdW-DF2 at 175 to 225 and 350 to 400 °C a dose converts or removes nearly all of the main solid in the one layer within reach, so with a deeper reach it might go on.", "RPBE": 373.0}, {"member": "AlI3 and then H2", "note": "None up to 923 K in rev-vdW-DF2, r²SCAN+rVV10, optB88-vdW and RPBE. AlF or AlF3 or AlFI2 leaves as fast as its vapour pressure in the model allows at 125 and 375 to 400 °C in rev-vdW-DF2; 175, 425 to 450 and 500 to 625 °C in r²SCAN+rVV10; 175 to 200 and 425 °C in optB88-vdW. That rate is an upper bound, and the pressure can be several powers of ten off, so any etching, onset or end of growth there is unsure."}], "agreement": {"all methods but RPBE": {"on_each_member's_sign": {"agree": 4, "disagree": 0}, "on_each_pair's_order": {"agree": 4, "disagree": 0, "too_close_to_tell": 2}}, "all methods": {"on_each_member's_sign": {"agree": 5, "disagree": 0}, "on_each_pair's_order": {"agree": 3, "disagree": 1, "too_close_to_tell": 6}}, "rev-vdW-DF2 against r²SCAN+rVV10": {"on_each_member's_sign": {"agree": 4, "disagree": 0}, "on_each_pair's_order": {"agree": 4, "disagree": 0, "too_close_to_tell": 2}, "mean_difference": 68.8, "mean_absolute_difference_as_percent_of_the_mean_size": 17.1, "mean_absolute_difference_in_changes_between_members_as_percent_of_their_mean_size": 292.9}, "optB88-vdW against r²SCAN+rVV10": {"on_each_member's_sign": {"agree": 2, "disagree": 0}, "on_each_pair's_order": {"agree": 1, "disagree": 0}, "mean_absolute_difference_as_percent_of_the_mean_size": 9.1, "mean_absolute_difference_in_changes_between_members_as_percent_of_their_mean_size": 200.0}, "RPBE against r²SCAN+rVV10": {"on_each_member's_sign": {"agree": 5, "disagree": 0}, "on_each_pair's_order": {"agree": 3, "disagree": 1, "too_close_to_tell": 6}, "mean_difference": 180.0, "mean_absolute_difference_as_percent_of_the_mean_size": 35.8, "mean_absolute_difference_in_changes_between_members_as_percent_of_their_mean_size": 418.2}}}, {"quantity": "the width of the film's window of self-limited growth up to 400 °C, in K (25 for each temperature in it)", "methods_and_checks": ["Our own mean-field simulations of thermal ALD on one face of the film, every 25 °C from 50 to 650 °C, with rate constants from plane-wave DFT: rev-vdW-DF2's structures and vibrations, and each functional's single points. The model has only the film's own surface and buries free carbon only where a quantity says so, so it can miss the decomposition that ends a real window. It assumes that by-products never return, so that an uphill cycle can run, that a dose of Si or B limits itself, and that just one layer of a compound film can react in a cycle, and mixes freely. It also assumes that H and a co-reactant's own species don't crowd the precursor's, though in DFT's layers they do. Many windows rest on that, so a note gives rev-vdW-DF2's value with shared crowding where it differs. Each cycle has its own list of steps, whose choice can change a carbon-bearing precursor's growth hundreds of times, and decide whether there is any. A full layer can jam, since a step's products need their whole size in it, which can give a false lack of growth. Growth can be very sensitive to those sizes: making one residue 7% smaller cut one cycle's a hundredfold, and giving fragments that differ only in H their own sizes, in place of one, moved some onsets by over 200 K, in several functionals alike. Growth counts as the film's where it's near its composition, the precursor doesn't go on depositing with its residues, and no one foreign solid stays favoured, with over one atom a nm² of its foreign elements on the face, through all the doses (in unlimited growth, the precursor's) of the last cycle, or of most of the last ones where they swing. One usually is after some dose, so a real film may be impure. Growth doesn't count as self-limited where a longer dose of the precursor, or of a co-reactant with Al or Zn, was found to raise the deposit steeply, to several layers. All four functionals put every checked deposition from a halide, a carbonyl or RuO4 too far uphill, by about half of its enthalpy's mean size, so a lack of growth, or etching, may be false even where they agree. This model missed our pass mark against published processes (70% of each outcome right, and temperatures within 50 K, better than guessing their median and 75% in order). So did an earlier version, whose cases guided its changes. It ran at its own doses, on flat faces, and is fitted to no case, but wasn't built blind to any. Growth counted, self-limited or not, at any temperature that the paper tried, unless one foreign solid stayed favoured. The figures are rev-vdW-DF2's. Its new cases are too few for a pass. Of 6 processes that grew the metal, it grew it in 3, but all of those are just old cases with one more dose. In 6 that grew an oxide or a nitride, it grew no metal, but nothing else either. For 7 precursors, its temperatures of decomposition were a mean 219 K from the published ones (42% of the absolute temperature; +162 K with its sign), or 120 K (23%; +40 K) if their carbon can become graphite, against 85 K for guessing their median. Many of the published ones are only upper bounds, and one is disputed. On the old cases, which are no test of the changes, it grew the metal in 19 of the 24 that did (RPBE in 4, and rev-vdW-DF2 in 2 if every adsorbate crowds every other), and wrongly in 3 of the 11 that didn't. It was off by 78 K (16%; +58 K) in 18 lowest reported temperatures of growth, against 47 K for guessing, and by 267 K (50%; +255 K) in 8 of decomposition, or 126 K (24%; +37 K) with graphite, against 86 K. Temperatures outside 50 to 650 °C count as those ends, and without graphite 9 of the 15 precursors didn't decompose below 650 °C. Most of the processes that grew the metal burn the ligands of Ru, Rh or Ir, and none confirms the model's growth from a chloride, or of a silicide or an aluminide. The model also missed our pass mark on published processes for Co, Cu, Ni, Pt, W and four nitrides, with no silicide or aluminide among them. They were listed beforehand, but the model was then changed after runs on closely related cycles, and a few weren't calculated. In rev-vdW-DF2 it grew the metal in 13 of 15 that did (7 if every adsorbate crowds every other, and 4 in RPBE), though two of those were only a Cu precursor's own decomposition. The count stayed at 13 until more of nitrogen's steps were added, which made it 14, but that came after these results had been seen, so the gain is no test. It grew the metal in just 2 of 12 more that had been set aside as poorer tests. It grew a conducting nitride in 2 of 10 that did, and only from 450 °C. Of 28 that gave an oxide, another nitride or nothing, it wrongly grew the conductor in 11 (4 with that crowding), and nothing in 14. With O₂ or O₃ as the only co-reactant, all 12 processes of Co, Cu, Ni and W really gave oxides, but it gave the metal in 7. It was off by a mean 122 K (23% of the absolute temperature; +89 K with its sign) in 11 lowest reported temperatures of growth, most of all on the nitrides, against 79 K for guessing their median. In 11 temperatures of decomposition, many only bounds and none on Cu or Ni, it was off by 264 K (51%; +264 K), or 135 K (26%; +84 K) with graphite, against 66 K. Those figures count as 650 °C the 2 that didn't grow below that, and the 7 that didn't decompose (1 with graphite)."], "members": [{"member": "Al(C2H5)3", "note": "AlF or AlF3 or TaF4 leaves as fast as its vapour pressure in the model allows at 275 to 475 °C in rev-vdW-DF2; 300 and 425 to 625 °C in r²SCAN+rVV10; 250 to 375 and 425 to 525 °C in optB88-vdW. That rate is an upper bound, and the pressure can be several powers of ten off, so any etching, onset or end of growth there is unsure. At 275 to 300 °C in rev-vdW-DF2; 275 to 300 °C in optB88-vdW the cycles don't settle, but swing, and their mean is given. Such swings need the model's uniform layer, and may not be real. Whether the film grows up to 400 °C in rev-vdW-DF2 is reversed if a metal atom can join or leave the film with one halogen, as at a kink. In rev-vdW-DF2 at 350 to 400 °C a dose converts or removes nearly all of the main solid in the one layer within reach, so with a deeper reach it might go on.", "rev-vdW-DF2": 0.0, "r²SCAN+rVV10": 0.0, "optB88-vdW": 0.0, "RPBE": 0.0}, {"member": "Al(CH3)2Cl and then H2", "note": "AlF or AlF3 or TaF4 leaves as fast as its vapour pressure in the model allows at 375 to 450 °C in rev-vdW-DF2; 300 to 325 and 425 to 625 °C in r²SCAN+rVV10; 425 to 525 °C in optB88-vdW. That rate is an upper bound, and the pressure can be several powers of ten off, so any etching, onset or end of growth there is unsure. In rev-vdW-DF2 at 300 to 400 °C a dose converts or removes nearly all of the main solid in the one layer within reach, so with a deeper reach it might go on. Near or below the simulated amounts of Cl*, DFT's layers rebuild the face or react, so their saturation is unsure, and a real face may go on reacting.", "rev-vdW-DF2": 0.0, "optB88-vdW": 0.0, "RPBE": 0.0}, {"member": "Al(CH3)3", "note": "With shared crowding, 25 K. AlF or AlF3 or TaF4 leaves as fast as its vapour pressure in the model allows at 325 to 475 °C in rev-vdW-DF2; 300 and 425 to 625 °C in r²SCAN+rVV10; 325 to 350 and 425 to 525 °C in optB88-vdW. That rate is an upper bound, and the pressure can be several powers of ten off, so any etching, onset or end of growth there is unsure. At 375 to 400 °C in r²SCAN+rVV10 the cycles don't settle, but swing, and their mean is given. Such swings need the model's uniform layer, and may not be real. In rev-vdW-DF2 at 275 to 300 and 375 to 400 °C a dose converts or removes nearly all of the main solid in the one layer within reach, so with a deeper reach it might go on.", "rev-vdW-DF2": 0.0, "r²SCAN+rVV10": 0.0, "optB88-vdW": 0.0, "RPBE": 0.0}, {"member": "Al(CH3)3 and then H2", "note": "AlF or AlF3 or TaF4 leaves as fast as its vapour pressure in the model allows at 375 to 450 °C in rev-vdW-DF2; 300 and 425 to 625 °C in r²SCAN+rVV10; 425 to 525 °C in optB88-vdW. That rate is an upper bound, and the pressure can be several powers of ten off, so any etching, onset or end of growth there is unsure. In rev-vdW-DF2 at 300 to 400 °C a dose converts or removes nearly all of the main solid in the one layer within reach, so with a deeper reach it might go on.", "rev-vdW-DF2": 0.0, "optB88-vdW": 0.0, "RPBE": 0.0}, {"member": "Al(CH3CH(CH2)CH3)3", "note": "AlF or AlF3 leaves as fast as its vapour pressure in the model allows at 275 to 475 °C in rev-vdW-DF2; 425 to 625 °C in r²SCAN+rVV10; 275 to 375 and 425 to 525 °C in optB88-vdW. That rate is an upper bound, and the pressure can be several powers of ten off, so any etching, onset or end of growth there is unsure. At 300 °C in rev-vdW-DF2; 250 to 300 °C in optB88-vdW the cycles don't settle, but swing, and their mean is given. Such swings need the model's uniform layer, and may not be real. In rev-vdW-DF2 at 300 and 350 to 400 °C a dose converts or removes nearly all of the main solid in the one layer within reach, so with a deeper reach it might go on.", "rev-vdW-DF2": 0.0, "r²SCAN+rVV10": 0.0, "optB88-vdW": 0.0, "RPBE": 0.0}, {"member": "Al(N(CH3)2)3 and then H2", "note": "No calculated solid limits how fast AlHF2 can leave, so that volatility is assumed. AlF or AlF3 or TaF4 leaves as fast as its vapour pressure in the model allows at 300 to 450 °C in rev-vdW-DF2; 325 and 425 to 525 °C in r²SCAN+rVV10; 275 to 375 and 425 to 525 °C in optB88-vdW. That rate is an upper bound, and the pressure can be several powers of ten off, so any etching, onset or end of growth there is unsure. At 300 °C in rev-vdW-DF2; 300 and 350 to 400 °C in r²SCAN+rVV10 the cycles don't settle, but swing, and their mean is given. Such swings need the model's uniform layer, and may not be real. Whether the film grows up to 400 °C in rev-vdW-DF2 is reversed if a metal atom can join or leave the film with one halogen, as at a kink. In rev-vdW-DF2 at 275 and 375 to 400 °C a dose converts or removes nearly all of the main solid in the one layer within reach, so with a deeper reach it might go on. Near or below the simulated amounts of N*, DFT's layers rebuild the face or react, so their saturation is unsure, and a real face may go on reacting.", "rev-vdW-DF2": 0.0, "r²SCAN+rVV10": 0.0, "optB88-vdW": 0.0, "RPBE": 0.0}, {"member": "AlCl3 and then H2", "note": "AlCl2F or AlF or AlF3 leaves as fast as its vapour pressure in the model allows at 125 and 375 °C in rev-vdW-DF2; 200, 425 to 450 and 500 °C in r²SCAN+rVV10; 150 and 425 °C in optB88-vdW. That rate is an upper bound, and the pressure can be several powers of ten off, so any etching, onset or end of growth there is unsure. Near or below the simulated amounts of Cl* and F*, DFT's layers rebuild the face or react, so their saturation is unsure, and a real face may go on reacting.", "rev-vdW-DF2": 0.0, "r²SCAN+rVV10": 0.0, "optB88-vdW": 0.0, "RPBE": 0.0}, {"member": "AlH(CH3)2", "note": "AlF or AlF3 or TaF4 leaves as fast as its vapour pressure in the model allows at 275 to 475 °C in rev-vdW-DF2; 300 and 425 to 625 °C in r²SCAN+rVV10; 275 to 375 and 425 to 525 °C in optB88-vdW; 175 to 200 °C in RPBE. That rate is an upper bound, and the pressure can be several powers of ten off, so any etching, onset or end of growth there is unsure. In rev-vdW-DF2 at 200, 250 and 350 to 400 °C a dose converts or removes nearly all of the main solid in the one layer within reach, so with a deeper reach it might go on.", "rev-vdW-DF2": 0.0, "r²SCAN+rVV10": 0.0, "RPBE": 0.0}, {"member": "AlH3(N(CH3)3)", "note": "No calculated solid limits how fast AlHF2 can leave, so that volatility is assumed. AlF or AlF3 or TaF4 leaves as fast as its vapour pressure in the model allows at 275 to 475 °C in rev-vdW-DF2; 300 and 425 to 625 °C in r²SCAN+rVV10; 275 to 375 and 425 to 525 °C in optB88-vdW; 175 to 225 °C in RPBE. That rate is an upper bound, and the pressure can be several powers of ten off, so any etching, onset or end of growth there is unsure. At 275 °C in optB88-vdW the cycles don't settle, but swing, and their mean is given. Such swings need the model's uniform layer, and may not be real. In rev-vdW-DF2 at 175 to 225 and 350 to 400 °C a dose converts or removes nearly all of the main solid in the one layer within reach, so with a deeper reach it might go on.", "rev-vdW-DF2": 0.0, "r²SCAN+rVV10": 0.0, "optB88-vdW": 0.0, "RPBE": 0.0}, {"member": "AlI3 and then H2", "note": "AlF or AlF3 or AlFI2 leaves as fast as its vapour pressure in the model allows at 125 and 375 to 400 °C in rev-vdW-DF2; 175, 425 to 450 and 500 to 625 °C in r²SCAN+rVV10; 175 to 200 and 425 °C in optB88-vdW. That rate is an upper bound, and the pressure can be several powers of ten off, so any etching, onset or end of growth there is unsure.", "rev-vdW-DF2": 0.0, "r²SCAN+rVV10": 0.0, "optB88-vdW": 0.0, "RPBE": 0.0}]}]}